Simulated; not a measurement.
{"subject": "Diffusion of the Al vacancy along the coincidence interface of Al-terminated θ-CuAl2(001) with two sheets of graphene", "series": ["Vacancies, alone or with a guest, diffusing along the coincidence interface of Al-terminated θ-CuAl2(001) with two sheets of graphene, in which the moving element changes", "Diffusion of the Al vacancy along interfaces of CuAl2 (θ phase), in which the liner or cap changes"], "method": "Plane-wave PAW r²SCAN+rVV10, at a cutoff of 450 eV, with no spin–orbit coupling, zero-point energy, tunnelling or entropy. The periodic cell has 170 sites and one defect, 8.5 Å from its images. Its size is fixed, as are the atoms at its second interface, 13.3 Å away through the CuAl2 and 6.4 Å on the other side. The sheets were kept from sliding as a whole. The perfect crystal's cell has 96 sites, and meshes that are about as dense. A learned potential proposed the defect's forms and the hops between them, some of several atoms at once, from 4.5 Å into the CuAl2, where heights are negative, to 1.0 Å beyond the interface. An optimiser of ours then relaxed on r²SCAN+rVV10's forces the forms that might be lowest, and the forms and saddles of the lowest routes, aiming at 0.03 eV/Å, on 5 k-points and with a Gaussian smearing of 0.25 eV. Those runs had no spin. Hops in which atoms pass from site to site in a ring round the cell, or that take an antisite about half its width from the rest of the defect, were left out. Each relaxed hop was traced from end to end, in steps that move no atom by more than about 1 Å, so a short one may have no points but its ends and its top. No frequencies were calculated. Each energy is a single point on 27 k-points, with a search for lower electronic states, extrapolated from a smearing of 0.15 eV. There the program solves a few k-points and interpolates to the rest, and the search's trials take a coarser mesh. The other methods are such single points on r²SCAN+rVV10's deciding structures, on 27 k-points, scaled to their own volume of CuAl2: rev-vdW-DF2 (390 eV, lengths × 1.0121) and RPBE+D4 (390 eV, lengths × 0.9952). Lengths, charges and moments are r²SCAN+rVV10's. A route is a chain of hops that carries the defect on without end, at least partly along the named direction, and its migration barrier is its highest point over that defect's lowest form. Either element could hop into the vacancy, making antisites near it (up to three in the search's starts), so the defect is any such group that lacks one Al atom, and it travels whole. Routes that need a second vacancy are left out. The clean interface has the crystal's composition, and a strongly bound defect may mean that a real one doesn't. Each migration barrier counts from the lowest state in its own cell, so where the interface binds the mover it can have a higher one than the crystal and still carry more.", "known_errors": "In random cases without a gap, a second search, twice as hard and on another potential, changed the easiest direction's value by 0.03 eV on average (2% of the mean value), and by over 0.1 eV in 4 of 32, and the other direction's by 0.02 eV on average (1% of the mean value), and by over 0.1 eV in 3 of 32. In tests, mostly of metals' grain boundaries, a new search in a cell of about twice the area changed the easiest direction's value by 0.15 eV on average (8% of the mean value), and by over 0.1 eV in 7 of 12, and the other direction's by 0.13 eV on average (6% of the mean value), and by over 0.1 eV in 3 of 11. One ordered boundary or interface at 0 K isn't a real one, which is more disordered and has many routes. ", "lab_check": "This sort missed its lab check, of activation energies along wires' interfaces. Differences between liners or caps were off by 0.39 eV, or 128% of their measured size. Real liners and caps are often amorphous, and ours are crystals.", "clean_interface": {"method": "r²SCAN+rVV10", "surface_cells_of_wire_and_partner": [3, 20], "angle_between_their_shortest_lattice_vectors_deg": 15.0, "wire_strain_percent": 0, "partner_principal_strains_percent": [3.5, -0.4], "wire_thickness_A": 13.3, "partner_thickness_A": 6.5, "wire_atoms_in_a_full_layer": 18, "wire_atoms_added_at_the_interface": 0, "wires_outer_layers": [{"atoms": 12, "spacing_from_the_partners_first_layer_A": 3.49}, {"atoms": 6, "spacing_from_the_partners_first_layer_A": 4.45}], "pairs_across_the_interface": {"Al-C": {"shortest_A": 3.5}, "Cu-C": {"shortest_A": 4.48}}, "work_of_separation_J_m2": 0.35, "work_of_parting_one_layer_within_the_wire_J_m2": 2.4, "found_by": "learned potentials' searches over translations and the number of the wire's formula units, with the lowest forms relaxed in r²SCAN+rVV10. The orientation and termination were chosen, and the interface was kept sharp."}, "doubts": ["Some of these results are doubtful; see the notes after them."], "in_the_perfect_crystal": [{"defect": "the Al vacancy", "searched": {"PET-MAD": {"starts": 163, "forms": 129, "paths": 31}, "r²SCAN+rVV10": {"forms": 8, "paths": 2}}, "forms": [{"form": "A", "emptiest_Al_site_before_it_was_emptied": {"neighbours_A": {"Cu": [2.55, 2.55, 2.55, 2.55], "Al": [2.7, 2.85, 2.85, 3.06, 3.06, 3.06, 3.06, 3.19, 3.19, 3.19, 3.19]}, "next_atom_beyond_those_A": 4.23, "Voronoi_volume_A3": 15.5}, "nearest_atom_to_that_site_now_A": 2.58, "over_the_lowest_form_eV": {"r²SCAN+rVV10": 0.0}}, {"form": "B", "antisites": ["Cu on Al, 2.6 Å from the empty site"], "element_of_the_empty_site": "Cu", "emptiest_Cu_site_before_it_was_emptied": {"neighbours_A": {"Cu": [2.39, 2.39], "Al": [2.55, 2.55, 2.55, 2.55, 2.55, 2.55, 2.55, 2.55]}, "next_atom_beyond_those_A": 4.23, "Voronoi_volume_A3": 12.0}, "nearest_atom_to_that_site_now_A": 2.32, "over_the_lowest_form_eV": {"r²SCAN+rVV10": 0.24}}, {"form": "C", "antisites": ["Cu on Al, 4.2 Å from the empty site"], "element_of_the_empty_site": "Cu", "emptiest_Cu_site_before_it_was_emptied": {"neighbours_A": {"Cu": [2.39, 2.39], "Al": [2.55, 2.55, 2.55, 2.55, 2.55, 2.55, 2.55, 2.55]}, "next_atom_beyond_those_A": 4.23, "Voronoi_volume_A3": 12.0}, "nearest_atom_to_that_site_now_A": 2.32, "over_the_lowest_form_eV": {"r²SCAN+rVV10": 0.27}}, {"form": "D", "antisites": ["Cu on Al, 4.2 Å from the empty site"], "element_of_the_empty_site": "Cu", "emptiest_Cu_site_before_it_was_emptied": {"neighbours_A": {"Cu": [2.39, 2.39], "Al": [2.55, 2.55, 2.55, 2.55, 2.55, 2.55, 2.55, 2.55]}, "next_atom_beyond_those_A": 4.23, "Voronoi_volume_A3": 12.0}, "nearest_atom_to_that_site_now_A": 2.33, "over_the_lowest_form_eV": {"r²SCAN+rVV10": 0.3}}, {"form": "E", "antisites": ["Al on Cu, 2.6 Å from the empty site", "Cu on Al, 3.1 Å from the empty site"], "element_of_the_empty_site": "Al", "emptiest_Al_site_before_it_was_emptied": {"neighbours_A": {"Cu": [2.55, 2.55, 2.55, 2.55], "Al": [2.7, 2.85, 2.85, 3.06, 3.06, 3.06, 3.06, 3.19, 3.19, 3.19, 3.19]}, "next_atom_beyond_those_A": 4.23, "Voronoi_volume_A3": 15.5}, "nearest_atom_to_that_site_now_A": 2.12, "over_the_lowest_form_eV": {"r²SCAN+rVV10": 0.79}}, {"form": "F", "antisites": ["Al on Cu, 2.6 Å from the empty site", "Cu on Al, 3.2 Å from the empty site"], "element_of_the_empty_site": "Al", "emptiest_Al_site_before_it_was_emptied": {"neighbours_A": {"Cu": [2.55, 2.55, 2.55, 2.55], "Al": [2.7, 2.85, 2.85, 3.06, 3.06, 3.06, 3.06, 3.19, 3.19, 3.19, 3.19]}, "next_atom_beyond_those_A": 4.23, "Voronoi_volume_A3": 15.5}, "nearest_atom_to_that_site_now_A": 2.3, "over_the_lowest_form_eV": {"r²SCAN+rVV10": 0.86}}, {"form": "G", "antisites": ["Al on Cu, 2.4 Å from the empty site", "Cu on Al, 2.6 Å from the empty site", "Cu on Al, 2.6 Å from the empty site"], "element_of_the_empty_site": "Cu", "emptiest_Cu_site_before_it_was_emptied": {"neighbours_A": {"Cu": [2.39, 2.39], "Al": [2.55, 2.55, 2.55, 2.55, 2.55, 2.55, 2.55, 2.55]}, "next_atom_beyond_those_A": 4.23, "Voronoi_volume_A3": 12.0}, "nearest_atom_to_that_site_now_A": 1.79, "over_the_lowest_form_eV": {"r²SCAN+rVV10": 0.91}}], "main_hops": [{"hop": 1, "between_forms": ["A", "A"], "atoms_that_move_A": [["Al", 2.57]], "Al_at_the_top": {"neighbours_A": {"Al": [2.79, 2.79, 2.79, 2.8, 2.93, 2.93], "Cu": [3.19, 3.19, 3.19, 3.2, 3.2, 3.2, 3.2, 3.2]}, "next_atom_beyond_those_A": 3.7, "Voronoi_volume_A3": 19.7, "Bader_charge_e": 0.49}, "top_over_its_two_ends_eV": {"r²SCAN+rVV10": [0.5, 0.5]}, "top_over_the_lowest_form_eV": {"r²SCAN+rVV10": 0.5}}, {"hop": 2, "between_forms": ["A", "A"], "atoms_that_move_A": [["Al", 2.63]], "Al_at_the_top": {"neighbours_A": {"Cu": [2.32, 2.33]}, "next_atom_beyond_those_A": 2.78, "Voronoi_volume_A3": 18.8, "Bader_charge_e": 1.25}, "top_over_its_two_ends_eV": {"r²SCAN+rVV10": [0.56, 0.56]}, "top_over_the_lowest_form_eV": {"r²SCAN+rVV10": 0.56}}], "lowest_route_in_any_direction": {"hops_in_a_repeat": 2, "repeat_A": 4.86, "highest_hop": 2, "migration_barrier_eV": {"r²SCAN+rVV10": 0.56, "rev-vdW-DF2": 0.46, "RPBE+D4": 0.62}}}], "at_the_interface": [{"defect": "the Al vacancy", "searched": {"PET-MAD": {"starts": 796, "forms": 272, "paths": 410}, "r²SCAN+rVV10": {"forms": 7, "paths": 5, "further_tops_looked_at": 15}}, "forms": [{"form": "A", "emptiest_Al_site_before_it_was_emptied": {"height_A": -1.76, "neighbours_A": {"Cu": [2.46, 2.46], "Al": [2.61, 2.75, 2.92, 2.92]}, "next_atom_beyond_those_A": 3.19, "Voronoi_volume_A3": 20.2}, "nearest_atom_to_that_site_now_A": 2.29, "over_the_lowest_form_eV": {"r²SCAN+rVV10": 0.0}}, {"form": "B", "emptiest_Al_site_before_it_was_emptied": {"height_A": -1.74, "neighbours_A": {"Cu": [2.46, 2.46], "Al": [2.6, 2.75, 2.94, 2.94]}, "next_atom_beyond_those_A": 3.17, "Voronoi_volume_A3": 20.3}, "nearest_atom_to_that_site_now_A": 2.33, "over_the_lowest_form_eV": {"r²SCAN+rVV10": 0.0}}, {"form": "C", "emptiest_Al_site_before_it_was_emptied": {"height_A": -1.75, "neighbours_A": {"Cu": [2.47, 2.47], "Al": [2.6, 2.76, 2.9, 2.91]}, "next_atom_beyond_those_A": 3.19, "Voronoi_volume_A3": 20.3}, "nearest_atom_to_that_site_now_A": 2.26, "over_the_lowest_form_eV": {"r²SCAN+rVV10": 0.01}}, {"form": "D", "emptiest_Al_site_before_it_was_emptied": {"height_A": -1.76, "neighbours_A": {"Cu": [2.46, 2.46], "Al": [2.61, 2.75, 2.93, 2.93, 3.18, 3.18, 3.19, 3.19]}, "next_atom_beyond_those_A": 3.54, "Voronoi_volume_A3": 20.3}, "nearest_atom_to_that_site_now_A": 2.3, "over_the_lowest_form_eV": {"r²SCAN+rVV10": 0.01}}, {"form": "E", "emptiest_Al_site_before_it_was_emptied": {"height_A": -1.77, "neighbours_A": {"Cu": [2.46, 2.46], "Al": [2.61, 2.75, 2.91, 2.91]}, "next_atom_beyond_those_A": 3.17, "Voronoi_volume_A3": 20.2}, "nearest_atom_to_that_site_now_A": 2.23, "over_the_lowest_form_eV": {"r²SCAN+rVV10": 0.02}}, {"form": "F", "emptiest_Al_site_before_it_was_emptied": {"height_A": -1.74, "neighbours_A": {"Cu": [2.46, 2.47], "Al": [2.61, 2.76, 2.92, 2.92]}, "next_atom_beyond_those_A": 3.2, "Voronoi_volume_A3": 20.4}, "nearest_atom_to_that_site_now_A": 2.36, "over_the_lowest_form_eV": {"r²SCAN+rVV10": 0.04}}, {"form": "G", "emptiest_Al_site_before_it_was_emptied": {"height_A": -1.74, "neighbours_A": {"Cu": [2.46, 2.47], "Al": [2.61, 2.75, 2.93, 2.94]}, "next_atom_beyond_those_A": 3.19, "Voronoi_volume_A3": 20.4}, "nearest_atom_to_that_site_now_A": 2.5, "over_the_lowest_form_eV": {"r²SCAN+rVV10": 0.06}}], "main_hops": [{"hop": 1, "between_forms": ["G", "A"], "atoms_that_move_A": [["Al", 3.33]], "Al_at_the_top": {"height_A": -1.54, "neighbours_A": {"Cu": [2.38, 2.76], "Al": [2.54, 2.63]}, "next_atom_beyond_those_A": 3.38, "Voronoi_volume_A3": 25.4}, "top_over_its_two_ends_eV": {"r²SCAN+rVV10": [0.62, 0.68]}, "top_over_the_lowest_form_eV": {"r²SCAN+rVV10": 0.68}}, {"hop": 2, "between_forms": ["D", "A"], "atoms_that_move_A": [["Al", 3.15]], "Al_at_the_top": {"height_A": -1.54, "neighbours_A": {"Cu": [2.36, 2.72], "Al": [2.54, 2.65]}, "next_atom_beyond_those_A": 3.4, "Voronoi_volume_A3": 25.1}, "top_over_its_two_ends_eV": {"r²SCAN+rVV10": [0.68, 0.69]}, "top_over_the_lowest_form_eV": {"r²SCAN+rVV10": 0.69}}, {"hop": 3, "between_forms": ["D", "B"], "atoms_that_move_A": [["Al", 3.15]], "Al_at_the_top": {"height_A": -1.56, "neighbours_A": {"Cu": [2.39, 2.75], "Al": [2.54, 2.63]}, "next_atom_beyond_those_A": 3.44, "Voronoi_volume_A3": 25.3}, "top_over_its_two_ends_eV": {"r²SCAN+rVV10": [0.71, 0.72]}, "top_over_the_lowest_form_eV": {"r²SCAN+rVV10": 0.72}}, {"hop": 4, "between_forms": ["G", "C"], "atoms_that_move_A": [["Al", 3.37]], "Al_at_the_top": {"height_A": -1.54, "neighbours_A": {"Cu": [2.39, 2.75], "Al": [2.54, 2.63]}, "next_atom_beyond_those_A": 3.39, "Voronoi_volume_A3": 25.4}, "top_over_its_two_ends_eV": {"r²SCAN+rVV10": [0.67, 0.73]}, "top_over_the_lowest_form_eV": {"r²SCAN+rVV10": 0.74}}], "lowest_route_along_[010]": {"hops_in_a_repeat": 5, "repeat_A": {"[010]": 5.99, "[-100]": 11.98}, "highest_hop": 4, "migration_barrier_eV": {"r²SCAN+rVV10": 0.74, "rev-vdW-DF2": 0.61, "RPBE+D4": 0.75}}, "lowest_route_along_[-100]": {"hops_in_a_repeat": 5, "repeat_A": {"[010]": 5.99, "[-100]": 11.98}, "highest_hop": 4, "migration_barrier_eV": {"r²SCAN+rVV10": 0.74, "rev-vdW-DF2": 0.61, "RPBE+D4": 0.75}}}], "result": {"in the perfect crystal": {"migration_barrier_eV": {"r²SCAN+rVV10": 0.56, "rev-vdW-DF2": 0.46, "RPBE+D4": 0.62}}, "along [010]": {"migration_barrier_eV": {"r²SCAN+rVV10": 0.74, "rev-vdW-DF2": 0.61, "RPBE+D4": 0.75}}, "along [-100]": {"migration_barrier_eV": {"r²SCAN+rVV10": 0.74, "rev-vdW-DF2": 0.61, "RPBE+D4": 0.75}}, "segregation_energy_eV_negative_if_bound": {"r²SCAN+rVV10": -0.46, "rev-vdW-DF2": -0.47, "RPBE+D4": -0.85}, "easiest_top_over_the_lowest_state_in_the_perfect_crystal_eV": {"r²SCAN+rVV10": 0.28, "rev-vdW-DF2": 0.14, "RPBE+D4": -0.1}, "easiest_direction_less_the_perfect_crystal_eV": {"r²SCAN+rVV10": 0.17, "rev-vdW-DF2": 0.15, "RPBE+D4": 0.13}, "agreement": "The methods agree on the sign. In r²SCAN+rVV10, rev-vdW-DF2 and RPBE+D4 the migration barrier is higher along the interface. They span 0.04 eV, or 24% of the largest.", "with_the_segregation_energy_counted": {"about": "That difference plus the segregation energy is the change in the activation energy of the flux that this defect carries, while it's dilute and in equilibrium with the perfect crystal. A strongly bound one soon fills its sites, and then gains less. Another defect may carry more.", "easiest_direction_less_the_perfect_crystal_eV": {"r²SCAN+rVV10": -0.29, "rev-vdW-DF2": -0.32, "RPBE+D4": -0.72}, "agreement": "The methods agree on the sign. In r²SCAN+rVV10, rev-vdW-DF2 and RPBE+D4 that flux has a lower activation energy along the interface. They span 0.43 eV, or 60% of the largest."}, "log10_rates": {"about": "The common logarithm of (kT/h) exp(−E/kT), per second, with that migration barrier as E. The prefactor is assumed, and entropies and correlation are left out, so it may be off by a few powers of ten. It's for a defect that is already there.", "at_100_C": {"easiest direction": {"r²SCAN+rVV10": 2.9, "rev-vdW-DF2": 4.7, "RPBE+D4": 2.8, "spread": 1.9}, "perfect crystal": {"r²SCAN+rVV10": 5.3, "rev-vdW-DF2": 6.7, "RPBE+D4": 4.5, "spread": 2.2}}, "at_400_C": {"easiest direction": {"r²SCAN+rVV10": 7.6, "rev-vdW-DF2": 8.6, "RPBE+D4": 7.5, "spread": 1.1}, "perfect crystal": {"r²SCAN+rVV10": 9.0, "rev-vdW-DF2": 9.7, "RPBE+D4": 8.5, "spread": 1.2}}}}, "structures": {"of": "the Al vacancy, at the interface, relaxed in r²SCAN+rVV10", "cell_A": [[5.9905, 5.9905, 0.0], [-11.981, 5.9905, 0.0], [-0.4196, -0.4196, 19.7198]], "interface_at_z_A": 9.86, "symbols": "Cu Cu Cu Cu Cu Cu C C C C C C C C C C C C C C C C C C C C C C C C C C C C C C C C C C C C C C C C Al Al Al Al Al Al Al Al Al Al Al Al Cu Cu Cu Cu Cu Cu Cu Cu Cu Cu Cu Cu Cu Cu Cu Cu Cu Cu Cu Cu Cu Cu Cu Cu C C C C C C C C C C C C C C C C C C C C C C C C C C C C C C C C C C C C C C C C Al Al Al Al Al Al Al Al Al Al Al Al Al Al Al Al Al Al Al Al Al Al Al Al Al Al Al Al Al Al Al Al Al Al Al Al Al Al Al Al Al Al Al Al Al Al Al", "lowest_form_A": [[-6.97, 6.8, 17.23], [-3.97, 9.79, 17.23], [-1.1, 0.68, 17.24], [1.9, 3.67, 17.24], [-0.97, 6.79, 17.23], [-3.96, 3.79, 17.23], [-3.65, 8.9, 14.98], [-4.06, 10.3, 15.0], [-5.46, 10.7, 14.94], [-11.84, 6.1, 14.95], [2.34, 5.91, 14.92], [1.93, 7.3, 14.92], [0.55, 7.71, 14.94], [-5.86, 3.11, 14.93], [-7.25, 3.51, 14.92], [-7.66, 4.9, 14.93], [-9.04, 5.32, 14.94], [-9.45, 6.7, 14.92], [-10.84, 7.1, 14.92], [0.73, 2.5, 14.94], [-1.26, 0.52, 15.0], [-1.66, 1.92, 14.94], [-3.06, 2.31, 14.94], [-3.46, 3.71, 14.98], [-4.86, 4.11, 14.96], [-5.25, 5.51, 14.93], [-6.65, 5.9, 14.96], [-7.05, 7.3, 14.98], [-8.45, 7.71, 14.94], [-8.84, 9.1, 14.94], [-0.66, 2.91, 14.92], [-1.06, 4.31, 14.92], [-2.45, 4.72, 14.94], [-2.86, 6.1, 14.93], [-4.25, 6.51, 14.92], [-4.66, 7.9, 14.93], [-6.04, 8.31, 14.94], [-6.45, 9.7, 14.92], [-7.85, 10.1, 14.92], [3.72, 5.5, 14.94], [1.74, 3.51, 15.0], [1.33, 4.91, 14.95], [-0.06, 5.3, 14.94], [-0.46, 6.7, 15.0], [-1.86, 7.11, 14.98], [-2.26, 8.5, 14.94], [-6.03, 8.82, 18.49], [-7.94, 4.73, 18.48], [-3.03, 7.73, 18.48], [-10.98, 5.79, 18.49], [-0.11, 2.76, 18.49], [3.98, 4.66, 18.49], [-9.06, 7.68, 18.49], [1.02, 5.77, 18.49], [-6.03, 2.82, 18.48], [-1.94, 4.73, 18.49], [-3.09, 1.7, 18.49], [-4.93, 5.83, 18.48], [-4.0, 9.76, 19.61], [-7.0, 6.76, 19.61], [1.95, 3.73, 19.62], [-1.04, 0.73, 19.62], [-4.0, 3.77, 19.61], [-1.0, 6.76, 19.61], [-6.58, 7.18, 2.29], [-3.59, 10.17, 2.29], [-0.61, 1.17, 2.29], [2.39, 4.16, 2.29], [-0.59, 7.17, 2.3], [-3.58, 4.18, 2.3], [-3.59, 10.18, 4.69], [-6.6, 7.17, 4.69], [2.39, 4.17, 4.68], [-0.6, 1.18, 4.67], [-3.59, 4.17, 4.7], [-0.59, 7.18, 4.71], [-6.56, 7.18, 7.12], [-3.6, 10.13, 7.13], [-0.57, 1.17, 7.12], [2.42, 4.16, 7.13], [-0.57, 7.2, 7.18], [-3.58, 4.15, 7.16], [-3.58, 8.98, 11.62], [-8.56, 4.0, 11.61], [-5.37, 10.78, 11.62], [-10.36, 5.79, 11.62], [2.42, 5.99, 11.64], [-2.57, 1.0, 11.64], [0.62, 7.78, 11.62], [-4.37, 2.8, 11.62], [-7.17, 3.59, 11.61], [-6.17, 4.59, 11.61], [-8.97, 5.39, 11.61], [-7.96, 6.39, 11.61], [-10.76, 7.19, 11.63], [-9.76, 8.19, 11.63], [-1.18, 0.6, 11.64], [-0.18, 1.6, 11.64], [-2.98, 2.39, 11.63], [-1.97, 3.4, 11.63], [-4.78, 4.19, 11.62], [-3.77, 5.19, 11.62], [-6.57, 5.99, 11.61], [-5.57, 6.99, 11.62], [-8.37, 7.78, 11.62], [-7.37, 8.79, 11.62], [-0.58, 2.99, 11.64], [0.42, 4.0, 11.64], [-2.38, 4.79, 11.62], [-1.37, 5.79, 11.62], [-4.18, 6.58, 11.62], [-3.17, 7.59, 11.63], [-5.97, 8.38, 11.62], [-4.97, 9.39, 11.62], [-7.77, 10.18, 11.64], [-6.77, 11.18, 11.64], [1.82, 3.59, 11.64], [2.82, 4.59, 11.64], [0.02, 5.39, 11.63], [1.02, 6.39, 11.63], [-1.78, 7.19, 11.62], [-0.78, 8.19, 11.62], [-8.62, 6.23, 1.1], [-4.53, 8.12, 1.1], [-5.63, 5.13, 1.09], [-7.54, 9.21, 1.1], [3.33, 6.21, 1.11], [1.44, 2.11, 1.11], [-5.64, 11.1, 1.11], [-1.55, 3.22, 1.1], [-2.64, 6.23, 1.11], [1.45, 8.13, 1.11], [0.34, 5.12, 1.11], [-1.53, 9.22, 1.11], [-5.62, 9.2, 3.49], [-7.55, 5.15, 3.48], [-2.62, 8.13, 3.48], [-10.54, 6.21, 3.48], [0.36, 3.21, 3.49], [4.43, 5.13, 3.48], [-8.62, 8.13, 3.47], [1.44, 6.2, 3.48], [-5.62, 3.22, 3.49], [-1.55, 5.14, 3.5], [-2.63, 2.14, 3.48], [-4.55, 6.21, 3.47], [-8.57, 6.15, 5.96], [-4.53, 8.1, 5.83], [-5.66, 5.14, 5.8], [-7.53, 9.22, 5.84], [3.36, 6.21, 5.84], [1.48, 2.09, 5.82], [-5.64, 11.11, 5.83], [-1.53, 3.22, 5.84], [-2.63, 6.21, 5.88], [-4.54, 2.13, 5.9], [0.36, 5.12, 5.86], [-1.56, 9.24, 5.82], [-5.64, 9.21, 8.15], [-4.53, 6.22, 8.12], [-10.49, 6.22, 8.1], [0.34, 3.24, 8.09], [4.5, 5.08, 8.1], [-8.65, 8.07, 8.09], [1.52, 6.23, 8.11], [-5.87, 3.5, 7.97], [-1.51, 5.1, 8.13], [-2.63, 2.08, 8.1], [-2.7, 8.06, 8.1]], "top_of_the_easiest_route_A": [[-6.97, 6.8, 17.23], [-3.97, 9.79, 17.23], [-1.1, 0.68, 17.24], [1.9, 3.67, 17.24], [-0.97, 6.79, 17.23], [-3.96, 3.79, 17.23], [-3.65, 8.9, 14.98], [-4.06, 10.3, 15.0], [-5.46, 10.7, 14.94], [-11.84, 6.1, 14.95], [2.34, 5.91, 14.92], [1.93, 7.3, 14.92], [0.55, 7.71, 14.94], [-5.86, 3.11, 14.93], [-7.25, 3.51, 14.92], [-7.66, 4.9, 14.93], [-9.04, 5.32, 14.94], [-9.45, 6.7, 14.92], [-10.84, 7.1, 14.92], [0.73, 2.5, 14.94], [-1.26, 0.52, 15.0], [-1.66, 1.92, 14.94], [-3.06, 2.31, 14.94], [-3.46, 3.71, 14.98], [-4.86, 4.11, 14.96], [-5.25, 5.51, 14.93], [-6.65, 5.9, 14.96], [-7.05, 7.3, 14.98], [-8.45, 7.71, 14.94], [-8.84, 9.1, 14.94], [-0.66, 2.91, 14.92], [-1.06, 4.31, 14.92], [-2.45, 4.72, 14.94], [-2.86, 6.1, 14.93], [-4.25, 6.51, 14.92], [-4.66, 7.9, 14.93], [-6.04, 8.31, 14.94], [-6.45, 9.7, 14.92], [-7.85, 10.1, 14.92], [3.72, 5.5, 14.94], [1.74, 3.51, 15.0], [1.33, 4.91, 14.95], [-0.06, 5.3, 14.94], [-0.46, 6.7, 15.0], [-1.86, 7.11, 14.98], [-2.26, 8.5, 14.94], [-6.03, 8.82, 18.49], [-7.94, 4.73, 18.48], [-3.03, 7.73, 18.48], [-10.98, 5.79, 18.49], [-0.11, 2.76, 18.49], [3.98, 4.66, 18.49], [-9.06, 7.68, 18.49], [1.02, 5.77, 18.49], [-6.03, 2.82, 18.48], [-1.94, 4.73, 18.49], [-3.09, 1.7, 18.49], [-4.93, 5.83, 18.48], [-4.0, 9.76, 19.62], [-6.99, 6.76, 19.61], [1.95, 3.73, 19.61], [-1.04, 0.73, 19.61], [-4.0, 3.77, 19.6], [-1.01, 6.76, 19.6], [-6.58, 7.17, 2.29], [-3.58, 10.17, 2.31], [-0.6, 1.16, 2.29], [2.4, 4.16, 2.27], [-0.59, 7.18, 2.28], [-3.59, 4.18, 2.28], [-3.57, 10.17, 4.72], [-6.58, 7.15, 4.69], [2.42, 4.17, 4.65], [-0.6, 1.15, 4.69], [-3.57, 4.16, 4.68], [-0.59, 7.15, 4.68], [-6.52, 7.14, 7.12], [-3.5, 10.16, 7.15], [-0.6, 1.2, 7.14], [2.41, 4.09, 7.11], [-0.59, 7.11, 7.15], [-3.5, 4.14, 7.16], [-3.58, 8.98, 11.63], [-8.56, 3.99, 11.63], [-5.37, 10.78, 11.62], [-10.36, 5.79, 11.63], [2.41, 5.98, 11.63], [-2.57, 1.0, 11.63], [0.62, 7.78, 11.62], [-4.37, 2.79, 11.62], [-7.17, 3.59, 11.64], [-6.17, 4.59, 11.64], [-8.97, 5.38, 11.63], [-7.97, 6.39, 11.64], [-10.77, 7.18, 11.64], [-9.76, 8.18, 11.66], [-1.18, 0.59, 11.63], [-0.18, 1.6, 11.64], [-2.98, 2.39, 11.62], [-1.97, 3.39, 11.62], [-4.78, 4.19, 11.63], [-3.77, 5.19, 11.63], [-6.57, 5.98, 11.64], [-5.57, 6.99, 11.64], [-8.37, 7.78, 11.65], [-7.37, 8.78, 11.64], [-0.58, 2.99, 11.63], [0.42, 3.99, 11.64], [-2.38, 4.78, 11.62], [-1.38, 5.79, 11.62], [-4.18, 6.58, 11.64], [-3.17, 7.58, 11.64], [-5.97, 8.38, 11.63], [-4.97, 9.38, 11.62], [-7.77, 10.18, 11.64], [-6.77, 11.18, 11.63], [1.81, 3.59, 11.65], [2.82, 4.59, 11.64], [0.02, 5.38, 11.63], [1.02, 6.39, 11.62], [-1.78, 7.18, 11.63], [-0.78, 8.18, 11.63], [-8.62, 6.22, 1.11], [-4.53, 8.13, 1.11], [-5.63, 5.13, 1.09], [-7.53, 9.21, 1.1], [3.33, 6.21, 1.1], [1.44, 2.1, 1.1], [-5.64, 11.1, 1.1], [-1.55, 3.21, 1.09], [-2.64, 6.23, 1.1], [1.46, 8.12, 1.1], [0.34, 5.12, 1.1], [-1.54, 9.23, 1.11], [-5.61, 9.2, 3.51], [-7.56, 5.15, 3.52], [-2.62, 8.13, 3.48], [-10.55, 6.19, 3.5], [0.35, 3.21, 3.43], [4.45, 5.11, 3.47], [-8.62, 8.11, 3.48], [1.44, 6.2, 3.45], [-5.62, 3.22, 3.48], [-1.56, 5.14, 3.46], [-2.63, 2.13, 3.46], [-4.54, 6.2, 3.48], [-8.64, 6.26, 5.96], [-4.48, 8.07, 5.81], [-5.58, 5.1, 5.83], [-7.48, 9.22, 5.79], [3.34, 6.2, 5.82], [1.43, 2.15, 5.71], [-5.52, 11.19, 6.0], [-1.51, 3.2, 5.77], [-2.58, 6.15, 5.91], [-4.53, 2.1, 5.83], [0.39, 5.08, 5.75], [-1.49, 9.19, 5.84], [-5.55, 9.22, 8.09], [-7.33, 4.98, 8.06], [-4.47, 6.2, 8.1], [1.37, 1.85, 8.32], [4.49, 5.11, 8.07], [-8.14, 8.43, 8.37], [1.46, 6.14, 8.12], [-5.51, 3.11, 8.16], [-1.15, 4.75, 7.97], [-2.7, 2.02, 8.09], [-2.66, 8.08, 8.11]]}, "notes_on_the_results": {"doubts": ["For the Al vacancy, at the interface: in RPBE+D4, the program warns that its dispersion energy in the cell without the defect may not compare with other structures'.", "For the Al vacancy, at the interface: in RPBE+D4, the program warns that its dispersion energy at its lowest form may not compare with other structures'.", "For the Al vacancy, at the interface: in RPBE+D4, the program warns that its dispersion energy at its highest point along [010] may not compare with other structures'.", "For the Al vacancy, at the interface: in RPBE+D4, the program warns that its dispersion energy at its highest point along [-100] may not compare with other structures'."]}, "run_times": ["r²SCAN+rVV10 stresses of the perfect crystal, for its lattice, in the DFT code (6 atoms): 122 s on 16 vCPUs (AMD EPYC).", "search for forms and paths on the learned potential PET-MAD (169 atoms): 9,112 s on 16 vCPUs (AMD EPYC).", "r²SCAN+rVV10 relaxations of forms, paths and saddles in the DFT code, 21 runs (95 to 169 atoms): 147 to 2,353 s each on 8 vCPUs (AMD EPYC, Intel Xeon).", "search for forms and paths on the learned potential PET-MAD, 7 runs (95 to 169 atoms): 2 to 1,963 s each on 8 vCPUs (AMD EPYC, Intel Xeon).", "r²SCAN+rVV10 single point, with a search for lower electronic states, in the DFT code, 11 runs (169 atoms): 369 to 1,724 s each on 16 vCPUs (AMD EPYC, Intel Xeon, Intel Xeon 6975P-C, Intel Xeon Platinum 8488C).", "rev-vdW-DF2 stresses of the perfect crystal, for its lattice, in the DFT code (6 atoms): 88 s on 16 vCPUs (AMD EPYC).", "rev-vdW-DF2 single point, with a search for lower electronic states, in the DFT code, 4 runs (169 atoms): 203 to 434 s each on 16 vCPUs (AMD EPYC, Intel Xeon, Intel Xeon Platinum 8488C).", "RPBE+D4 stresses of the perfect crystal, for its lattice, in the DFT code (6 atoms): 64 s on 16 vCPUs (AMD EPYC).", "RPBE+D4 single point, with a search for lower electronic states, in the DFT code, 4 runs (169 atoms): 406 to 746 s each on 16 vCPUs (Intel Xeon, Intel Xeon Platinum 8259CL).", "r²SCAN+rVV10 single point, with a search for lower electronic states, in the DFT code (170 atoms): 33 s on one H200.", "rev-vdW-DF2 single point, with a search for lower electronic states, in the DFT code (170 atoms): 34 s on one H200.", "RPBE+D4 single point, with a search for lower electronic states, in the DFT code (170 atoms): 17 s on one H200.", "r²SCAN+rVV10 single point, with a search for lower electronic states, in the DFT code, 10 runs (95 to 96 atoms): 268 to 460 s each on 8 vCPUs (AMD EPYC).", "rev-vdW-DF2 single point, with a search for lower electronic states, in the DFT code, 3 runs (95 to 96 atoms): 223 to 230 s each on 8 vCPUs (AMD EPYC).", "RPBE+D4 single point, with a search for lower electronic states, in the DFT code, 3 runs (95 to 96 atoms): 180 to 249 s each on 8 vCPUs (AMD EPYC)."]}